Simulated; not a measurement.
{"series": "Local modes of N on a site of O paired with another defect, in zircon, ZrSiO₄", "what_changes": "the partner, with the pair's charge", "about": "These values are gathered from the members' own records, and the series may have further members that aren't given here. A pair of members is compared in the methods that have both. The methods disagree on it if two put it in opposite orders, each by more than any stated margin, and it's otherwise too close to tell if one is within that margin. Signs are counted likewise. A percentage is null where the mean size is within the margin. Agreement between methods doesn't show that they're right.", "quantities": [{"quantity": "the harmonic wavenumber of the highest local vibrational mode of the defect's light atoms and their neighbours, in cm⁻¹", "methods_and_checks": ["Plane-wave PAW DFT in VASP, by finite displacements, in cells of 64 to 224 sites. Each method relaxes the defect itself, on one fixed lattice. A mode counts as local only outside the host's phonon bands, so a defect with none may still vibrate faster than one whose mode lies in a gap between them. Another method's value is for the mode that is highest in r²SCAN, though it may not be that method's own highest. It's r²SCAN's value times their ratio, which may be from a smaller cell or fewer k-points. A small v is a vacancy. For modes of heavier atoms, r²SCAN passed a check against 45 measured lines in semiconductors, with none in an oxide. It found no mode for one. Its harmonic values of the rest were 2.0% off on average and 9% at worst, and its changes between defects in one host were 8% off, with the right sign in 269 of the 270 that were over 3%. HSE06 was about 2% off, and PBEsol and RPBE 3 to 4% too low."], "members": [{"member": "Al_Si–N_O(+3)", "note": "In r²SCAN it lies 64% above the host's phonon bands. The light atom with the largest share is N (54%), which is nearest to O at 1.16 Å.", "r²SCAN": 1810.0, "HSE06": 1953.0, "PBEsol": 1766.0, "RPBE": 1755.0}, {"member": "N_O–P_Si(-2)", "note": "In r²SCAN it lies 5% above the host's phonon bands, but so near them that the longest longitudinal optical waves, which the cell lacks, may reach it. The light atom with the largest share is N (56%), which is nearest to P at 1.57 Å and Zr at 2.12 Å.", "r²SCAN": 1157.0, "HSE06": 1159.0, "PBEsol": 1128.0, "RPBE": 1139.0}, {"member": "N_O–P_Si(0)", "note": "In r²SCAN it lies 7% above the host's phonon bands. The light atom with the largest share is N (65%), which is nearest to P at 1.56 Å and Zr at 2.11 Å.", "r²SCAN": 1182.0, "HSE06": 1186.0, "PBEsol": 1159.0, "RPBE": 1167.0}], "agreement": {"margin": 10.0, "all methods": {"on_each_member's_sign": {"agree": 3, "disagree": 0}, "on_each_pair's_order": {"agree": 3, "disagree": 0}}, "HSE06 against r²SCAN": {"on_each_member's_sign": {"agree": 3, "disagree": 0}, "on_each_pair's_order": {"agree": 3, "disagree": 0}, "mean_difference": 49.7, "mean_absolute_difference_as_percent_of_the_mean_size": 3.6, "mean_absolute_difference_in_changes_between_members_as_percent_of_their_mean_size": 21.6}, "PBEsol against r²SCAN": {"on_each_member's_sign": {"agree": 3, "disagree": 0}, "on_each_pair's_order": {"agree": 3, "disagree": 0}, "mean_difference": -32.0, "mean_absolute_difference_as_percent_of_the_mean_size": 2.3, "mean_absolute_difference_in_changes_between_members_as_percent_of_their_mean_size": 3.2}, "RPBE against r²SCAN": {"on_each_member's_sign": {"agree": 3, "disagree": 0}, "on_each_pair's_order": {"agree": 3, "disagree": 0}, "mean_difference": -29.3, "mean_absolute_difference_as_percent_of_the_mean_size": 2.1, "mean_absolute_difference_in_changes_between_members_as_percent_of_their_mean_size": 6.1}}}]}